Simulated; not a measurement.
{"material": "R-3m YOF(0001) on P312 SrGeTeO₆(0001)", "family": "junctions of semiconductors and insulators", "design": {"substrate": "SrGeTeO6", "film": "YOF", "fit": 1}, "method": "One abrupt interface between two stoichiometric slabs in vacuum, at 0 K, with the film strained to the substrate. Indices are on the axes of each space group's standard setting. Each crystal was relaxed beforehand in r²SCAN+rVV10 in VASP. The learned potential PET-MAD ranked its faces and endings, and with D3 chose the arrangement, and but for magnetic metals and some other magnets set the film's thinning and inner displacements and each slab's far face, which DFT holds as they are. r²SCAN+rVV10 in our DFT code (PAW, 480 eV, dipole correction) relaxed up to 6 Å on each side of the interface, and the same atoms of each slab alone, for up to three pairs of endings. The values are those of the pair with the highest work of separation less the cost of its two cuts, which is the potential's less what the bare slabs gain in DFT. Band edges are those of the unstrained bulk crystals in HSE06, plus any spin–orbit shift from r²SCAN in VASP, lined up by the atoms' potentials in each slab's middle, and followed to the interface along any field there.", "check_against_measurements": {"summary": "The valence offsets were compared with published measurements on 103 pairs, whatever face was measured, and the conduction offsets on 40, many of them derived from measured gaps. They were 0.91 and 0.93 eV off (root mean square). Half of the valence offsets were within 0.38 eV, but 19 missed by over 1 eV, and the worst by 3.9 eV. Sorted afterwards, those with a face that is said to be made neutral by a partly filled plane, or with a warning of a field, did no better than predicting no change, and those with a gap of over 6 eV were about 1.2 eV off. The work and the dipole are unchecked. About a fifth of the library was added after this comparison: most of its magnets, ordered alloys and semimetals, every crystal of over 24 atoms, and those with Pr, Nd or a noble gas.", "properties": {"valence offset": {"bar": "missed, with a mean error in a change of 0.92 eV, against a bar of 0.35 and 1.76 for predicting no change", "least_change_taken_as_resolved": "0.95 eV"}, "conduction offset": {"bar": "missed, with a mean error in a change of 0.70 eV, against a bar of 0.35 and 1.42 for predicting no change", "least_change_taken_as_resolved": "0.95 eV"}}}, "known_limit": "Our DFT code often warns that a k-mesh, which is shifted off Γ, lacks the crystal's symmetry. For 107 bulk crystals with that warning, the HSE06 gaps were within 0.1 eV of VASP's. Its effect on the slabs is untested.", "warnings": ["Nothing tests how far the two crystals would react in time, or whether this interface could be grown. Other faces, endings or oxygen contents can give very different values."], "caution": "Some of these results are doubtful; see the notes after them.", "substrate": {"formula": "SrGeTeO6", "space_group": "P312", "lattice_lengths_A": [5.067, 5.067, 5.397], "face": "(0001)", "cells_in_the_ending": 2, "outer_planes_before_relaxing": "Sr, O₆ at 1.6 Å, Ge₂Te₂ at 2.7 Å", "on_the_relaxed_bare_face": "each element's outermost atom lies at a depth of 0.0 Å for Sr, 1.1 Å for O, 2.2 Å for Te and 2.2 Å for Ge", "hse06_gap_eV": 5.25, "r2scan_rvv10_gap_without_spin_orbit_coupling_eV": 4.07, "spin_orbit_coupling_included": true, "bare_ionisation_energy_eV": 5.62, "bare_electron_affinity_eV": 0.37}, "film": {"formula": "YOF", "space_group": "R-3m", "lattice_lengths_A": [3.786, 3.786, 18.832], "face": "(0001)", "cells_in_the_ending": 1, "outer_planes_before_relaxing": "F, Y at 1.0 Å, O at 1.6 Å", "on_the_relaxed_bare_face": "each element's outermost atom lies at a depth of 0.0 Å for F, 1.0 Å for Y and 1.6 Å for O", "note": "The lattice lengths are the unstrained crystal's, and the bare levels the strained film's.", "hse06_gap_eV": 6.66, "r2scan_rvv10_gap_without_spin_orbit_coupling_eV": 5.47, "spin_orbit_coupling_included": true, "bare_ionisation_energy_eV": 7.49, "bare_electron_affinity_eV": 0.83}, "fit": "7 cells of YOF(0001) on 4 of SrGeTeO₆(0001), with [1-540] along [11-20], in 88.9 Å² and 270 atoms; the film is strained by +1.2% and +1.2% in the plane and −1.0% along its normal", "values": {"valence_offset_eV": -1.61, "conduction_offset_eV": -0.2, "work_of_separation_J_per_m2": 0.34, "shortest_distance_across_A": 2.57, "interface_dipole_eV": 0.25, "alignment": "staggered (type II), with the lower conduction edge in YOF and the higher valence edge in SrGeTeO₆"}, "standard_errors": {}, "definitions": {"valence_offset_eV": "The film's valence edge less the substrate's.", "conduction_offset_eV": "The film's conduction edge less the substrate's.", "work_of_separation_J_per_m2": "The energy to part the interface into two relaxed slabs, with the film still strained.", "shortest_distance_across_A": "The shortest distance between an atom of the substrate and one of the film.", "interface_dipole_eV": "How far joining raises the film's levels against the substrate's, from where a common vacuum level puts them."}, "search": ["the learned potential PET-MAD, with D3's dispersion, relaxed 32 placings, and has a work of separation of 0.51 J/m² for this one", "SrGeTeO₆(0001) is made neutral by a partly filled outer plane, and ends, before relaxing and in 2 cells of its face, in Sr, O₆ at 1.6 Å, Ge₂Te₂ at 2.7 Å", "YOF ends, before relaxing and in one cell of its face, in F, Y at 1.0 Å, O at 1.6 Å"], "other_endings": [], "bonding": "shortest distance across 2.57 Å (F–Sr, the film's atom first); contacts within 1.17 times their covalent radii and 0.7 Å of both atoms' shortest: F–Sr 4.5 per nm² at 2.57–2.69 Å", "structure": {"cell_A": [[-10.134, 0.0, 0.0], [5.067, -8.777, 0.0], [0.0, 0.0, 53.76]], "symbols": "Sr O O O O O O Ge Te Ge Te O O O O O O Sr Sr O O O O O O Ge Te Ge Te O O O O O O Sr Sr O O O O O O Ge Te Ge Te O O O O O O Sr Sr O O O O O O Ge Te Ge Te O O O O O O Sr Sr O O O O O O Ge Te Ge Te O O O O O O Sr Sr O O O O O O Ge Te Ge Te O O O O O O Sr Sr O O O O O O Ge Te Ge Te O O O O O O Sr Sr O O O O O O Ge Te Ge Te O O O O O O Sr F Y O O Y F F Y O O Y F F Y O O Y F F Y O O Y F F Y O O Y F F Y O O Y F F Y O O Y F F Y O O Y F F Y O O Y F F Y O O Y F F Y O O Y F F Y O O Y F F Y O O Y F F Y O O Y F F Y O O Y F F Y O O Y F F Y O O Y F F Y O O Y F F Y O O Y F F Y O O Y F F Y O O Y F", "substrate_atoms": 144, "positions_from_the_learned_potential_A": [[-7.54, -4.41, 6.85], [-1.53, -6.02, 8.06], [0.65, -4.41, 8.08], [-1.53, -2.66, 8.02], [-6.58, -6.14, 8.0], [-4.59, -4.42, 7.98], [-4.14, -7.07, 8.05], [-2.54, -1.5, 9.1], [-0.03, -2.95, 9.16], [-5.05, -5.81, 9.14], [-2.5, -7.29, 9.09], [-0.98, -1.65, 10.22], [-0.6, -4.44, 10.22], [-3.45, -2.76, 10.2], [-3.5, -6.03, 10.19], [-5.7, -4.38, 10.19], [-6.01, -7.08, 10.2], [-7.6, -4.38, 11.84], [-2.53, -4.4, 11.84], [-1.56, -6.05, 13.46], [0.6, -4.4, 13.46], [-1.58, -2.71, 13.46], [-6.63, -6.05, 13.46], [-4.46, -4.4, 13.46], [-4.11, -7.1, 13.46], [-2.53, -1.46, 14.54], [0.0, -2.93, 14.54], [-5.07, -5.85, 14.54], [-2.53, -7.31, 14.54], [-0.98, -1.66, 15.61], [-0.6, -4.4, 15.61], [-3.49, -2.71, 15.61], [-3.51, -6.05, 15.61], [-5.67, -4.4, 15.61], [-6.02, -7.1, 15.61], [2.53, -4.39, 17.24], [-2.53, -4.39, 17.24], [-1.56, -6.05, 18.86], [0.6, -4.4, 18.86], [-1.58, -2.71, 18.86], [-6.63, -6.05, 18.86], [-4.46, -4.4, 18.86], [-4.11, -7.1, 18.86], [-2.53, -1.46, 19.93], [0.0, -2.93, 19.93], [-5.07, -5.85, 19.93], [-2.53, -7.31, 19.93], [-0.98, -1.66, 21.01], [-0.6, -4.4, 21.01], [-3.49, -2.71, 21.01], [-3.51, -6.05, 21.01], [-5.67, -4.4, 21.01], [-6.02, -7.1, 21.01], [2.51, -4.42, 22.66], [-2.5, -4.4, 22.66], [-1.51, -6.12, 24.2], [0.57, -4.38, 24.22], [-1.64, -2.71, 24.29], [-6.57, -5.99, 24.28], [-4.41, -4.39, 24.25], [-4.12, -7.08, 24.27], [-2.53, -1.41, 25.36], [-0.03, -2.93, 25.38], [-5.04, -5.84, 25.4], [-2.52, -7.36, 25.31], [-1.11, -1.81, 26.54], [-0.65, -4.49, 26.35], [-3.62, -2.51, 26.47], [-3.41, -6.01, 26.38], [-5.55, -4.38, 26.47], [-5.95, -7.06, 26.46], [-2.56, -4.2, 27.63], [-10.08, -0.02, 6.85], [-4.07, -1.63, 8.06], [-1.89, -0.03, 8.08], [1.0, -7.05, 8.02], [-9.12, -1.75, 8.0], [-7.13, -0.03, 7.98], [-6.67, -2.68, 8.05], [-0.01, -5.89, 9.1], [2.51, -7.33, 9.16], [-7.58, -1.42, 9.14], [-5.03, -2.91, 9.09], [1.56, -6.03, 10.22], [-3.13, -0.05, 10.22], [-0.92, -7.15, 10.2], [-6.03, -1.64, 10.19], [-3.17, -8.77, 10.19], [-8.54, -2.69, 10.2], [-5.07, -8.77, 11.84], [-5.07, -0.01, 11.84], [-4.09, -1.66, 13.46], [-1.93, -0.01, 13.46], [0.95, -7.1, 13.46], [-9.16, -1.66, 13.46], [-7.0, -0.01, 13.46], [-6.65, -2.71, 13.46], [0.0, -5.85, 14.54], [2.53, -7.31, 14.54], [-7.6, -1.46, 14.54], [-5.07, -2.93, 14.54], [1.56, -6.05, 15.61], [-3.14, -0.01, 15.61], [-0.95, -7.1, 15.61], [-6.04, -1.66, 15.61], [-8.21, -0.01, 15.61], [-8.55, -2.71, 15.61], [0.0, 0.0, 17.24], [-5.07, 0.0, 17.24], [-4.09, -1.66, 18.86], [-1.93, -0.01, 18.86], [0.95, -7.1, 18.86], [-9.16, -1.66, 18.86], [-7.0, -0.01, 18.86], [-6.65, -2.71, 18.86], [0.0, -5.85, 19.93], [2.53, -7.31, 19.93], [-7.6, -1.46, 19.93], [-5.07, -2.93, 19.93], [1.56, -6.05, 21.01], [-3.14, -0.01, 21.01], [-0.95, -7.1, 21.01], [-6.04, -1.66, 21.01], [-8.21, -0.01, 21.01], [-8.55, -2.71, 21.01], [-5.07, -8.76, 22.67], [-0.01, -8.75, 22.66], [-4.11, -1.62, 24.26], [3.2, -8.77, 24.33], [1.03, -7.09, 24.23], [0.9, -1.62, 24.29], [-7.04, -0.08, 24.21], [-6.71, -2.74, 24.23], [0.05, -5.87, 25.28], [2.6, -7.24, 25.41], [-7.69, -1.49, 25.37], [-5.12, -2.93, 25.29], [1.53, -6.03, 26.43], [1.95, -8.74, 26.44], [-0.9, -7.13, 26.35], [-6.12, -1.68, 26.36], [-8.14, -0.02, 26.46], [1.56, -2.75, 26.41], [-5.1, -0.11, 27.65], [-5.6, -6.72, 46.91], [2.36, -6.3, 45.87], [3.09, -8.39, 45.32], [2.36, -6.3, 43.64], [0.19, -5.89, 43.09], [-5.6, -6.72, 42.05], [-6.32, -4.63, 40.69], [-5.6, -6.72, 39.66], [2.36, -6.3, 39.12], [-5.6, -6.72, 37.4], [2.36, -6.3, 36.86], [3.09, -8.39, 35.83], [2.38, -6.29, 34.44], [0.22, -5.86, 33.46], [-5.6, -6.74, 32.82], [-6.3, -4.65, 31.12], [-5.61, -6.76, 30.57], [2.33, -6.35, 29.66], [-1.98, -5.46, 46.91], [-4.15, -5.05, 45.87], [-3.43, -7.14, 45.32], [-4.15, -5.05, 43.64], [-6.32, -4.63, 43.09], [-1.98, -5.47, 42.05], [-2.7, -3.38, 40.69], [-1.98, -5.47, 39.66], [-4.15, -5.05, 39.12], [-1.98, -5.47, 37.4], [-4.15, -5.05, 36.86], [-3.43, -7.14, 35.83], [-4.17, -5.06, 34.43], [-6.32, -4.65, 33.41], [-1.98, -5.45, 32.93], [-2.72, -3.34, 31.18], [-1.97, -5.47, 30.76], [-4.01, -4.99, 29.53], [-4.88, -2.96, 46.91], [-7.05, -2.54, 45.87], [-6.32, -4.63, 45.32], [-7.05, -2.54, 43.64], [0.91, -2.13, 43.09], [-4.88, -2.96, 42.05], [-5.6, -0.87, 40.69], [-4.88, -2.96, 39.66], [-7.05, -2.54, 39.12], [-4.88, -2.96, 37.4], [-7.05, -2.54, 36.86], [-6.32, -4.63, 35.83], [-7.06, -2.54, 34.43], [0.92, -2.16, 33.41], [-4.9, -2.96, 32.87], [-5.6, -0.84, 31.21], [-4.91, -2.94, 30.66], [-6.99, -2.47, 29.62], [1.64, -4.21, 46.91], [-0.53, -3.8, 45.87], [0.19, -5.88, 45.32], [-0.53, -3.8, 43.64], [-2.71, -3.38, 43.09], [1.64, -4.21, 42.05], [0.92, -2.12, 40.69], [1.64, -4.21, 39.66], [-0.53, -3.8, 39.12], [1.64, -4.21, 37.4], [-0.53, -3.8, 36.86], [0.19, -5.89, 35.83], [-0.51, -3.79, 34.44], [-2.72, -3.35, 33.44], [1.67, -4.23, 32.82], [0.89, -2.19, 31.12], [1.68, -4.24, 30.54], [-0.74, -3.87, 29.48], [-1.26, -1.7, 46.91], [-3.43, -1.29, 45.87], [-2.7, -3.38, 45.32], [-3.43, -1.29, 43.64], [-5.6, -0.87, 43.09], [-1.26, -1.71, 42.05], [3.09, -8.39, 40.69], [-1.26, -1.71, 39.66], [-3.43, -1.29, 39.12], [-1.26, -1.71, 37.4], [-3.43, -1.29, 36.86], [-2.7, -3.38, 35.83], [-3.43, -1.3, 34.43], [-5.63, -0.87, 33.44], [-1.23, -1.71, 32.86], [3.08, -8.43, 31.19], [-1.24, -1.7, 30.62], [-3.58, -1.24, 29.48], [0.92, -7.97, 46.91], [-1.25, -7.56, 45.87], [-5.6, -0.87, 45.32], [-1.26, -7.56, 43.64], [-3.43, -7.14, 43.09], [0.92, -7.98, 42.05], [0.19, -5.89, 40.69], [0.92, -7.97, 39.66], [-1.26, -7.56, 39.12], [0.92, -7.98, 37.4], [-1.26, -7.56, 36.86], [-5.6, -0.87, 35.83], [-1.28, -7.57, 34.42], [-3.45, -7.15, 33.43], [0.93, -7.95, 32.93], [0.18, -5.86, 31.21], [0.95, -7.94, 30.76], [-1.17, -7.62, 29.53], [-7.77, -0.45, 46.91], [-9.94, -0.03, 45.87], [0.92, -2.12, 45.32], [-9.94, -0.03, 43.64], [3.09, -8.39, 43.09], [-7.77, -0.45, 42.05], [-3.43, -7.14, 40.69], [-7.77, -0.45, 39.66], [-9.94, -0.03, 39.12], [-7.77, -0.45, 37.4], [-9.94, -0.03, 36.86], [0.92, -2.12, 35.83], [-9.94, -0.03, 34.44], [3.11, -8.41, 33.45], [-7.81, -0.47, 32.85], [-3.4, -7.13, 31.17], [-7.81, -0.47, 30.63], [-9.94, -0.03, 29.68]], "relaxed_positions_A": [[-7.54, -4.41, 6.85], [-1.53, -6.02, 8.06], [0.65, -4.41, 8.08], [-1.53, -2.66, 8.02], [-6.58, -6.14, 8.0], [-4.59, -4.42, 7.98], [-4.14, -7.07, 8.05], [-2.54, -1.5, 9.1], [-0.03, -2.95, 9.16], [-5.05, -5.81, 9.14], [-2.5, -7.29, 9.09], [-0.98, -1.65, 10.22], [-0.6, -4.44, 10.22], [-3.45, -2.76, 10.2], [-3.5, -6.03, 10.19], [-5.7, -4.38, 10.19], [-6.01, -7.08, 10.2], [-7.6, -4.38, 11.84], [-2.53, -4.4, 11.84], [-1.56, -6.05, 13.46], [0.6, -4.4, 13.46], [-1.58, -2.71, 13.46], [-6.63, -6.05, 13.46], [-4.46, -4.4, 13.46], [-4.11, -7.1, 13.46], [-2.53, -1.46, 14.54], [0.0, -2.93, 14.54], [-5.07, -5.85, 14.54], [-2.53, -7.31, 14.54], [-0.98, -1.66, 15.61], [-0.6, -4.4, 15.61], [-3.49, -2.71, 15.61], [-3.51, -6.05, 15.61], [-5.67, -4.4, 15.61], [-6.02, -7.1, 15.61], [2.53, -4.39, 17.24], [-2.53, -4.39, 17.24], [-1.56, -6.05, 18.86], [0.6, -4.4, 18.86], [-1.58, -2.71, 18.86], [-6.63, -6.05, 18.86], [-4.46, -4.4, 18.86], [-4.11, -7.1, 18.86], [-2.53, -1.46, 19.93], [0.0, -2.93, 19.93], [-5.07, -5.85, 19.93], [-2.53, -7.31, 19.93], [-0.98, -1.66, 21.01], [-0.6, -4.4, 21.01], [-3.49, -2.71, 21.01], [-3.51, -6.05, 21.01], [-5.67, -4.4, 21.01], [-6.02, -7.1, 21.01], [2.51, -4.42, 22.63], [-2.51, -4.4, 22.63], [-1.52, -6.11, 24.23], [0.57, -4.38, 24.24], [-1.65, -2.73, 24.33], [-6.57, -6.0, 24.28], [-4.4, -4.39, 24.28], [-4.11, -7.09, 24.28], [-2.54, -1.42, 25.36], [-0.03, -2.93, 25.39], [-5.04, -5.85, 25.4], [-2.52, -7.36, 25.32], [-1.12, -1.84, 26.56], [-0.61, -4.49, 26.38], [-3.66, -2.49, 26.5], [-3.43, -6.04, 26.41], [-5.55, -4.39, 26.47], [-5.96, -7.08, 26.46], [-2.57, -4.19, 27.55], [-10.08, -0.02, 6.85], [-4.07, -1.63, 8.06], [-1.89, -0.03, 8.08], [1.0, -7.05, 8.02], [-9.12, -1.75, 8.0], [-7.13, -0.03, 7.98], [-6.67, -2.68, 8.05], [-0.01, -5.89, 9.1], [2.51, -7.33, 9.16], [-7.58, -1.42, 9.14], [-5.03, -2.91, 9.09], [1.56, -6.03, 10.22], [-3.13, -0.05, 10.22], [-0.92, -7.15, 10.2], [-6.03, -1.64, 10.19], [-3.17, -8.77, 10.19], [-8.54, -2.69, 10.2], [-5.07, -8.77, 11.84], [-5.07, -0.01, 11.84], [-4.09, -1.66, 13.46], [-1.93, -0.01, 13.46], [0.95, -7.1, 13.46], [-9.16, -1.66, 13.46], [-7.0, -0.01, 13.46], [-6.65, -2.71, 13.46], [0.0, -5.85, 14.54], [2.53, -7.31, 14.54], [-7.6, -1.46, 14.54], [-5.07, -2.93, 14.54], [1.56, -6.05, 15.61], [-3.14, -0.01, 15.61], [-0.95, -7.1, 15.61], [-6.04, -1.66, 15.61], [-8.21, -0.01, 15.61], [-8.55, -2.71, 15.61], [0.0, 0.0, 17.24], [-5.07, 0.0, 17.24], [-4.09, -1.66, 18.86], [-1.93, -0.01, 18.86], [0.95, -7.1, 18.86], [-9.16, -1.66, 18.86], [-7.0, -0.01, 18.86], [-6.65, -2.71, 18.86], [0.0, -5.85, 19.93], [2.53, -7.31, 19.93], [-7.6, -1.46, 19.93], [-5.07, -2.93, 19.93], [1.56, -6.05, 21.01], [-3.14, -0.01, 21.01], [-0.95, -7.1, 21.01], [-6.04, -1.66, 21.01], [-8.21, -0.01, 21.01], [-8.55, -2.71, 21.01], [-5.07, -8.76, 22.64], [-0.01, -8.76, 22.64], [-4.13, -1.63, 24.29], [3.19, -8.78, 24.32], [1.03, -7.1, 24.24], [0.88, -1.62, 24.31], [-7.03, -0.08, 24.25], [-6.72, -2.74, 24.25], [0.06, -5.87, 25.29], [2.61, -7.25, 25.39], [-7.7, -1.48, 25.38], [-5.14, -2.94, 25.3], [1.54, -6.06, 26.43], [1.97, -8.75, 26.45], [-0.91, -7.11, 26.38], [-6.15, -1.73, 26.4], [-8.13, -0.01, 26.49], [1.54, -2.73, 26.44], [-5.1, -0.12, 27.58], [-5.59, -6.71, 46.84], [2.37, -6.3, 45.81], [3.1, -8.39, 45.25], [2.37, -6.3, 43.57], [0.2, -5.88, 43.02], [-5.59, -6.72, 41.98], [-6.32, -4.63, 40.62], [-5.59, -6.72, 39.59], [2.37, -6.3, 39.05], [-5.59, -6.72, 37.33], [2.37, -6.3, 36.79], [3.09, -8.39, 35.77], [2.39, -6.28, 34.41], [0.22, -5.85, 33.4], [-5.59, -6.73, 32.77], [-6.29, -4.64, 31.09], [-5.59, -6.75, 30.5], [2.35, -6.34, 29.66], [-1.97, -5.46, 46.84], [-4.14, -5.04, 45.81], [-3.42, -7.13, 45.25], [-4.14, -5.05, 43.57], [-6.32, -4.63, 43.02], [-1.97, -5.46, 41.98], [-2.7, -3.37, 40.62], [-1.97, -5.46, 39.59], [-4.14, -5.05, 39.05], [-1.97, -5.46, 37.33], [-4.14, -5.05, 36.79], [-3.42, -7.14, 35.77], [-4.16, -5.05, 34.39], [-6.31, -4.65, 33.34], [-1.98, -5.45, 32.87], [-2.71, -3.34, 31.15], [-1.96, -5.47, 30.69], [-4.01, -4.99, 29.52], [-4.87, -2.95, 46.84], [-7.04, -2.54, 45.81], [-6.32, -4.63, 45.25], [-7.04, -2.54, 43.57], [0.92, -2.12, 43.02], [-4.87, -2.96, 41.98], [-5.59, -0.87, 40.62], [-4.87, -2.96, 39.59], [-7.04, -2.54, 39.05], [-4.87, -2.96, 37.33], [-7.04, -2.54, 36.79], [-6.32, -4.63, 35.77], [-7.05, -2.54, 34.4], [0.93, -2.15, 33.34], [-4.89, -2.95, 32.83], [-5.59, -0.83, 31.18], [-4.9, -2.93, 30.61], [-6.99, -2.47, 29.62], [1.65, -4.21, 46.84], [-0.52, -3.79, 45.81], [0.2, -5.88, 45.25], [-0.52, -3.79, 43.57], [-2.7, -3.37, 43.02], [1.65, -4.21, 41.98], [0.92, -2.12, 40.62], [1.65, -4.21, 39.59], [-0.53, -3.79, 39.05], [1.65, -4.21, 37.33], [-0.53, -3.79, 36.79], [0.2, -5.88, 35.77], [-0.5, -3.79, 34.4], [-2.71, -3.35, 33.37], [1.68, -4.22, 32.78], [0.9, -2.18, 31.09], [1.68, -4.23, 30.49], [-0.72, -3.86, 29.48], [-1.25, -1.7, 46.84], [-3.42, -1.28, 45.81], [-2.7, -3.37, 45.25], [-3.42, -1.28, 43.57], [-5.59, -0.87, 43.02], [-1.25, -1.7, 41.98], [3.1, -8.39, 40.62], [-1.25, -1.7, 39.59], [-3.42, -1.28, 39.05], [-1.25, -1.7, 37.33], [-3.42, -1.28, 36.79], [-2.7, -3.37, 35.77], [-3.42, -1.29, 34.4], [-5.62, -0.86, 33.38], [-1.23, -1.71, 32.81], [3.09, -8.42, 31.15], [-1.23, -1.69, 30.55], [-3.56, -1.24, 29.48], [0.92, -7.97, 46.84], [-1.25, -7.55, 45.81], [-5.59, -0.87, 45.25], [-1.25, -7.55, 43.57], [-3.42, -7.14, 43.02], [0.92, -7.97, 41.98], [0.2, -5.88, 40.62], [0.92, -7.97, 39.59], [-1.25, -7.55, 39.05], [0.92, -7.97, 37.33], [-1.25, -7.55, 36.79], [-5.59, -0.87, 35.77], [-1.27, -7.57, 34.39], [-3.44, -7.15, 33.36], [0.94, -7.95, 32.89], [0.19, -5.86, 31.17], [0.96, -7.93, 30.71], [-1.16, -7.62, 29.53], [-7.76, -0.44, 46.84], [-9.93, -0.03, 45.81], [0.92, -2.12, 45.25], [-9.93, -0.03, 43.57], [3.09, -8.39, 43.02], [-7.76, -0.45, 41.98], [-3.42, -7.14, 40.62], [-7.76, -0.45, 39.59], [-9.94, -0.03, 39.05], [-7.76, -0.45, 37.33], [-9.94, -0.03, 36.79], [0.92, -2.12, 35.77], [-9.93, -0.02, 34.4], [3.13, -8.4, 33.38], [-7.8, -0.47, 32.8], [-3.39, -7.12, 31.13], [-7.8, -0.47, 30.56], [-9.93, -0.03, 29.66]], "largest_force_eV_per_A": 0.165}, "notes_on_the_results": {"warnings": ["SrGeTeO₆'s bare levels, and so the dipole, are those of its partly filled plane, and may be far from a real surface's. So may the line-up, where the crystals hardly bond."]}, "run_times": ["structure search with the learned potential PET-MAD and D3 (270 atoms): 948 s on 16 vCPUs (AMD EPYC).", "r²SCAN+rVV10 potentials and edges of a bulk crystal in our DFT code, 2 runs (6 to 9 atoms): 5 to 11 s each on 16 vCPUs (AMD EPYC).", "HSE06 band edges of a bulk crystal in our DFT code, 2 runs (6 to 9 atoms): 9 to 10 s each on 16 vCPUs (AMD EPYC).", "r²SCAN+rVV10 relaxation of a slab in our DFT code, 3 runs (126 to 270 atoms): 32 to 1,609 s each on 16 vCPUs (AMD EPYC).", "r²SCAN+rVV10 single point of a slab in our DFT code (270 atoms): 441 s on 60 vCPUs (Intel Xeon).", "r²SCAN+rVV10 single point of a slab in our DFT code, 2 runs (126 to 144 atoms): 126 to 176 s each on 16 vCPUs (AMD EPYC)."]}